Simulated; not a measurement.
{"formula": "Sr2As2S5", "space_group": "Pca2_1", "property": "orbital make-up of the electronic states", "method": {"name": "r²SCAN, with Löwdin's projections of the states", "program": "our DFT code", "known_error": "In our tests on 61 crystals, our DFT code and VASP agreed within 0.05 eV on a centre and 1 point on a share nine times in ten, but another choice of orbitals often changes a share by 10 to 60% of itself, and typically moves a centre by 0.1 eV, or by 0.3 for an early metal's d and 0.7 for a metal's p."}, "notes": ["Our DFT code projects the states on free atoms' orbitals, made orthogonal by Löwdin's method, and our own script averages over energy, so counts and shares are approximate.", "A shell's centre is the mean energy of the middle 80% of its filled states, over all its element's atoms, and its marks are the means around their 10% and 90% points. Its count includes its share of the bonds, so a formally empty shell has one too.", "Energies are from the valence-band top, and states are counted down to −17 eV. A shell may have gaps between its marks, so its centre is a mean and needn't be a level. Weight in a distant band can pull a mark far out, and the centre too.", "The shares of the highest filled and the lowest empty state are means over any states that are degenerate with them. Those within 0.3 eV can differ, since a flatter band nearby can outweigh that state.", "The rest of the states lies in shells that aren't named, such as most elements' outer s, or in no orbital, as between the atoms. Most metals' empty p shells aren't projected on, so their neighbours' counts and shares take in part of that weight.", "The empty d shell of Sr is projected on for the shares, and not for the counts.", "The d shell of Sr is wide enough to take in part of the neighbours' states, so its weight in the filled states can be too high.", "The remaining notes are on the crystal's structure and ground state.", "The gap in r²SCAN is typically 20 to 30% too narrow, by our tests."], "values": {"filled_shells": {"As 4s": {"electrons_per_atom": 1.7, "centre_eV": -10.68, "lower_mark_eV": -15.1, "upper_mark_eV": -2.5}, "As 4p": {"electrons_per_atom": 2.8, "centre_eV": null, "lower_mark_eV": null, "upper_mark_eV": -1.5}, "S 3p": {"electrons_per_atom": 4.8, "centre_eV": -2.46, "lower_mark_eV": -5.3, "upper_mark_eV": -0.9}}, "shares_within_0.3_eV_of_the_valence_band_top_percent": {"S 3p": 64, "As 4p": 18, "As 4s": 12, "Sr 4d": 2, "the rest": 4}, "shares_within_0.3_eV_of_the_conduction_band_bottom_percent": {"As 4p": 34, "S 3p": 33, "As 4s": 14, "Sr 4d": 7, "the rest": 11}, "shares_of_the_highest_filled_state_percent": {"S 3p": 62, "As 4p": 18, "As 4s": 14, "Sr 4d": 2, "the rest": 4}, "shares_of_the_lowest_empty_state_percent": {"As 4p": 33, "S 3p": 31, "As 4s": 15, "Sr 4d": 8, "the rest": 13}}, "structure": {"cell": {"a": 17.087, "b": 8.996, "c": 11.621}, "sites": [["Sr", "4a", 0.0715, 0.0009, 0], ["Sr", "4a", 0.0789, 0.5026, 0.011], ["Sr", "4a", 0.1762, 0.4969, 0.3403], ["Sr", "4a", 0.1791, 0.9807, 0.3508], ["As", "4a", 0.0043, 0.7191, 0.2725], ["As", "4a", 0.1267, 0.1355, 0.6564], ["As", "4a", 0.1292, 0.7619, 0.7003], ["As", "4a", 0.2415, 0.266, 0.0781], ["S", "4a", 0.0002, 0.4735, 0.2668], ["S", "4a", 0.038, 0.9464, 0.7334], ["S", "4a", 0.0483, 0.7496, 0.4529], ["S", "4a", 0.0726, 0.1985, 0.4874], ["S", "4a", 0.1164, 0.7608, 0.1765], ["S", "4a", 0.133, 0.2266, 0.177], ["S", "4a", 0.1838, 0.7486, 0.8754], ["S", "4a", 0.1969, 0.2373, 0.8963], ["S", "4a", 0.2129, 0.9378, 0.6138], ["S", "4a", 0.2443, 0.508, 0.5896]], "relaxed_in": "r²SCAN", "starting_structure": "a guess, made by putting other elements into another crystal's structure, and relaxing or resizing it with learned potentials"}, "ground_state": {"method": "r²SCAN", "program": "our DFT code", "energy_above_hull_meV_per_atom": 0, "magnetic_order": "none"}, "notes_on_the_results": {"notes": ["Part of As 4p lies far down, among the s bands, which pull its lower mark down to −12.7 eV, and can pull its centre too, which comes out at −5.17 eV, so neither is given as a value."]}, "run_times": {"this_property": ["Our DFT code, r²SCAN single point with density of states, 2 runs (72 atoms, 3×3×3 k-mesh, 140-point k-mesh for the density of states): 20 to 28 min each on 16 vCPUs (Intel Xeon).", "Of these, the runs added for the analysis of the shells (methods run: r²SCAN) used 7.6 vCPU-hours.", "Of these, the runs added for the analysis of the band edges (methods run: r²SCAN) used 5.4 vCPU-hours.", "A calculation may also rest on runs that weren't added for it."]}}